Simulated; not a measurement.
{"series": "Thermal ALD on NiSi(111) from Ni(acac)2", "what_changes": "the co-reactant", "about": "These values are gathered from the members' own records, and the series may have further members that aren't given here. A pair of members is compared in the methods that have both. The methods disagree on it if two put it in opposite orders, each by more than any stated margin, and it's otherwise too close to tell if one is within that margin. Signs are counted likewise. A percentage is null where the mean size is within the margin. Agreement between methods doesn't show that they're right.", "quantities": [{"quantity": "the width of the film's window of self-limited growth up to 400 °C, in K (25 for each temperature in it)", "methods_and_checks": ["Our own mean-field simulations of thermal ALD on one face of the film, every 25 °C from 50 to 650 °C, with rate constants from plane-wave DFT: rev-vdW-DF2's structures and vibrations, and each functional's single points. Doses are 10 Pa of the precursor for 2 s and 100 Pa of each co-reactant for 10 s. optB88-vdW is close kin to rev-vdW-DF2, and RPBE has no dispersion, which can give a molecule a false barrier to landing. The model has only the film's own surface and buries free carbon only where a quantity says so, so it can miss the decomposition that ends a real window. It assumes that by-products never return, so that an uphill cycle can run, that a dose of Si or B limits itself, and that just one layer of a compound film can react in a cycle, and mixes freely. It also assumes that H and a co-reactant's own species don't crowd the precursor's, though in DFT's layers they do. Many windows rest on that, so a note gives rev-vdW-DF2's value with shared crowding where it differs. Each cycle has its own list of steps, whose choice can change a carbon-bearing precursor's growth hundreds of times, and decide whether there is any. A full layer can jam, since a step's products need their whole size in it, which can give a false lack of growth. Growth can be very sensitive to those sizes: making one residue 7% smaller cut one cycle's a hundredfold, and giving fragments that differ only in H their own sizes, in place of one, moved some onsets by over 200 K, in several functionals alike. Growth counts as the film's where it's near its composition, the precursor doesn't go on depositing with its residues, and no one foreign solid stays favoured, with over one atom a nm² of its foreign elements on the face, through all the doses (in unlimited growth, the precursor's) of the last cycle, or of most of the last ones where they swing. One usually is after some dose, so a real film may be impure. Growth doesn't count as self-limited where a longer dose of the precursor, or of a co-reactant with Al or Zn, was found to raise the deposit steeply, to several layers. All four functionals put every checked deposition from a halide, a carbonyl or RuO4 too far uphill, by about half of its enthalpy's mean size, so a lack of growth, or etching, may be false even where they agree. This model missed our pass mark against published processes (70% of each outcome right, and temperatures within 50 K, better than guessing their median and 75% in order). So did an earlier version, whose cases guided its changes. It ran at its own doses, on flat faces, and is fitted to no case, but wasn't built blind to any. Growth counted, self-limited or not, at any temperature that the paper tried, unless one foreign solid stayed favoured. The figures are rev-vdW-DF2's. Its new cases are too few for a pass. Of 6 processes that grew the metal, it grew it in 3, but all of those are just old cases with one more dose. In 6 that grew an oxide or a nitride, it grew no metal, but nothing else either. For 7 precursors, its temperatures of decomposition were a mean 219 K from the published ones (42% of the absolute temperature; +162 K with its sign), or 120 K (23%; +40 K) if their carbon can become graphite, against 85 K for guessing their median. Many of the published ones are only upper bounds, and one is disputed. On the old cases, which are no test of the changes, it grew the metal in 19 of the 24 that did (RPBE in 4, and rev-vdW-DF2 in 2 if every adsorbate crowds every other), and wrongly in 3 of the 11 that didn't. It was off by 78 K (16%; +58 K) in 18 lowest reported temperatures of growth, against 47 K for guessing, and by 267 K (50%; +255 K) in 8 of decomposition, or 126 K (24%; +37 K) with graphite, against 86 K. Temperatures outside 50 to 650 °C count as those ends, and without graphite 9 of the 15 precursors didn't decompose below 650 °C. Most of the processes that grew the metal burn the ligands of Ru, Rh or Ir, and none confirms the model's growth from a chloride, or of a silicide or an aluminide. The model also missed our pass mark on published processes for Co, Cu, Ni, Pt, W and four nitrides, with no silicide or aluminide among them. They were listed beforehand, but the model was then changed after runs on closely related cycles, and a few weren't calculated. In rev-vdW-DF2 it grew the metal in 13 of 15 that did (7 if every adsorbate crowds every other, and 4 in RPBE), though two of those were only a Cu precursor's own decomposition. The count stayed at 13 until more of nitrogen's steps were added, which made it 14, but that came after these results had been seen, so the gain is no test. It grew the metal in just 2 of 12 more that had been set aside as poorer tests. It grew a conducting nitride in 2 of 10 that did, and only from 450 °C. Of 28 that gave an oxide, another nitride or nothing, it wrongly grew the conductor in 11 (4 with that crowding), and nothing in 14. With O₂ or O₃ as the only co-reactant, all 12 processes of Co, Cu, Ni and W really gave oxides, but it gave the metal in 7. It was off by a mean 122 K (23% of the absolute temperature; +89 K with its sign) in 11 lowest reported temperatures of growth, most of all on the nitrides, against 79 K for guessing their median. In 11 temperatures of decomposition, many only bounds and none on Cu or Ni, it was off by 264 K (51%; +264 K), or 135 K (26%; +84 K) with graphite, against 66 K. Those figures count as 650 °C the 2 that didn't grow below that, and the 7 that didn't decompose (1 with graphite)."], "members": [{"member": "Si2Cl6 and then H2", "note": "Any metal from the precursor by itself grows at this compound face's rates, though it would soon cover the face, so such growth may be false. The precursor's carbon has no sink in the model's main runs, so any that stays shuts the face, and limits the growth by assumption. A lack of deposition by the precursor alone, or a window's upper end, is therefore no sign that it's stable. In the other limit, if its carbon can also become graphite with no barrier, which may be too easy, the precursor alone still stops up to 650 °C in rev-vdW-DF2. Other residues, or fragments that don't reach bare C, can still shut the face, so that is no sign of stability either. At 375 to 400 °C in r²SCAN+rVV10 the cycles don't settle, but swing, and their mean is given. Such swings need the model's uniform layer, and may not be real. Near or below the simulated amounts of O*, DFT's layers rebuild the face or react, so their saturation is unsure, and a real face may go on reacting.", "rev-vdW-DF2": 0.0, "r²SCAN+rVV10": 0.0, "optB88-vdW": 0.0, "RPBE": 0.0}, {"member": "Si2H6", "note": "Any metal from the precursor by itself grows at this compound face's rates, though it would soon cover the face, so such growth may be false. The precursor's carbon has no sink in the model's main runs, so any that stays shuts the face, and limits the growth by assumption. A lack of deposition by the precursor alone, or a window's upper end, is therefore no sign that it's stable. In the other limit, if its carbon can also become graphite with no barrier, which may be too easy, the precursor alone still stops up to 650 °C in rev-vdW-DF2. Other residues, or fragments that don't reach bare C, can still shut the face, so that is no sign of stability either. Near or below the simulated amounts of O*, DFT's layers rebuild the face or react, so their saturation is unsure, and a real face may go on reacting.", "rev-vdW-DF2": 0.0, "r²SCAN+rVV10": 0.0, "optB88-vdW": 0.0, "RPBE": 0.0}, {"member": "Si3H8", "note": "Any metal from the precursor by itself grows at this compound face's rates, though it would soon cover the face, so such growth may be false. The precursor's carbon has no sink in the model's main runs, so any that stays shuts the face, and limits the growth by assumption. A lack of deposition by the precursor alone, or a window's upper end, is therefore no sign that it's stable. In the other limit, if its carbon can also become graphite with no barrier, which may be too easy, the precursor alone still stops up to 650 °C in rev-vdW-DF2. Other residues, or fragments that don't reach bare C, can still shut the face, so that is no sign of stability either. Near or below the simulated amounts of O*, DFT's layers rebuild the face or react, so their saturation is unsure, and a real face may go on reacting.", "rev-vdW-DF2": 0.0, "r²SCAN+rVV10": 0.0, "optB88-vdW": 0.0, "RPBE": 0.0}, {"member": "SiCl4 and then H2", "note": "Any metal from the precursor by itself grows at this compound face's rates, though it would soon cover the face, so such growth may be false. The precursor's carbon has no sink in the model's main runs, so any that stays shuts the face, and limits the growth by assumption. A lack of deposition by the precursor alone, or a window's upper end, is therefore no sign that it's stable. In the other limit, if its carbon can also become graphite with no barrier, which may be too easy, the precursor alone still stops up to 650 °C in rev-vdW-DF2. Other residues, or fragments that don't reach bare C, can still shut the face, so that is no sign of stability either. At 375 to 400 °C in r²SCAN+rVV10 the cycles don't settle, but swing, and their mean is given. Such swings need the model's uniform layer, and may not be real. Near or below the simulated amounts of O*, DFT's layers rebuild the face or react, so their saturation is unsure, and a real face may go on reacting.", "rev-vdW-DF2": 0.0, "r²SCAN+rVV10": 0.0, "optB88-vdW": 0.0, "RPBE": 0.0}, {"member": "SiH2Cl2", "note": "Any metal from the precursor by itself grows at this compound face's rates, though it would soon cover the face, so such growth may be false. The precursor's carbon has no sink in the model's main runs, so any that stays shuts the face, and limits the growth by assumption. A lack of deposition by the precursor alone, or a window's upper end, is therefore no sign that it's stable. In the other limit, if its carbon can also become graphite with no barrier, which may be too easy, the precursor alone still stops up to 650 °C in rev-vdW-DF2. Other residues, or fragments that don't reach bare C, can still shut the face, so that is no sign of stability either. Near or below the simulated amounts of O*, DFT's layers rebuild the face or react, so their saturation is unsure, and a real face may go on reacting.", "rev-vdW-DF2": 0.0, "r²SCAN+rVV10": 0.0, "optB88-vdW": 0.0, "RPBE": 0.0}, {"member": "SiH2I2", "note": "Any metal from the precursor by itself grows at this compound face's rates, though it would soon cover the face, so such growth may be false. The precursor's carbon has no sink in the model's main runs, so any that stays shuts the face, and limits the growth by assumption. A lack of deposition by the precursor alone, or a window's upper end, is therefore no sign that it's stable. In the other limit, if its carbon can also become graphite with no barrier, which may be too easy, the precursor alone still stops up to 650 °C in rev-vdW-DF2. Other residues, or fragments that don't reach bare C, can still shut the face, so that is no sign of stability either. Near or below the simulated amounts of O*, DFT's layers rebuild the face or react, so their saturation is unsure, and a real face may go on reacting.", "rev-vdW-DF2": 0.0, "r²SCAN+rVV10": 0.0, "optB88-vdW": 0.0, "RPBE": 0.0}, {"member": "SiH3CH3", "note": "Any metal from the precursor by itself grows at this compound face's rates, though it would soon cover the face, so such growth may be false. The precursor's carbon has no sink in the model's main runs, so any that stays shuts the face, and limits the growth by assumption. A lack of deposition by the precursor alone, or a window's upper end, is therefore no sign that it's stable. In the other limit, if its carbon can also become graphite with no barrier, which may be too easy, the precursor alone still stops up to 650 °C in rev-vdW-DF2. Other residues, or fragments that don't reach bare C, can still shut the face, so that is no sign of stability either. Near or below the simulated amounts of O*, DFT's layers rebuild the face or react, so their saturation is unsure, and a real face may go on reacting.", "rev-vdW-DF2": 0.0, "r²SCAN+rVV10": 0.0, "optB88-vdW": 0.0, "RPBE": 0.0}, {"member": "SiH3Cl", "note": "Any metal from the precursor by itself grows at this compound face's rates, though it would soon cover the face, so such growth may be false. The precursor's carbon has no sink in the model's main runs, so any that stays shuts the face, and limits the growth by assumption. A lack of deposition by the precursor alone, or a window's upper end, is therefore no sign that it's stable. In the other limit, if its carbon can also become graphite with no barrier, which may be too easy, the precursor alone still stops up to 650 °C in rev-vdW-DF2. Other residues, or fragments that don't reach bare C, can still shut the face, so that is no sign of stability either. Near or below the simulated amounts of O*, DFT's layers rebuild the face or react, so their saturation is unsure, and a real face may go on reacting.", "rev-vdW-DF2": 0.0, "r²SCAN+rVV10": 0.0, "optB88-vdW": 0.0, "RPBE": 0.0}, {"member": "SiH3N(CH3)2", "note": "Any metal from the precursor by itself grows at this compound face's rates, though it would soon cover the face, so such growth may be false. The precursor's carbon has no sink in the model's main runs, so any that stays shuts the face, and limits the growth by assumption. A lack of deposition by the precursor alone, or a window's upper end, is therefore no sign that it's stable. In the other limit, if its carbon can also become graphite with no barrier, which may be too easy, the precursor alone still stops up to 650 °C in rev-vdW-DF2. Other residues, or fragments that don't reach bare C, can still shut the face, so that is no sign of stability either. Near or below the simulated amounts of O*, DFT's layers rebuild the face or react, so their saturation is unsure, and a real face may go on reacting.", "rev-vdW-DF2": 0.0, "r²SCAN+rVV10": 0.0, "optB88-vdW": 0.0, "RPBE": 0.0}, {"member": "SiH4", "note": "Any metal from the precursor by itself grows at this compound face's rates, though it would soon cover the face, so such growth may be false. The precursor's carbon has no sink in the model's main runs, so any that stays shuts the face, and limits the growth by assumption. A lack of deposition by the precursor alone, or a window's upper end, is therefore no sign that it's stable. In the other limit, if its carbon can also become graphite with no barrier, which may be too easy, the precursor alone still stops up to 650 °C in rev-vdW-DF2. Other residues, or fragments that don't reach bare C, can still shut the face, so that is no sign of stability either. Near or below the simulated amounts of O*, DFT's layers rebuild the face or react, so their saturation is unsure, and a real face may go on reacting.", "rev-vdW-DF2": 0.0, "r²SCAN+rVV10": 0.0, "optB88-vdW": 0.0, "RPBE": 0.0}, {"member": "SiH4 and then H2", "note": "Any metal from the precursor by itself grows at this compound face's rates, though it would soon cover the face, so such growth may be false. The precursor's carbon has no sink in the model's main runs, so any that stays shuts the face, and limits the growth by assumption. A lack of deposition by the precursor alone, or a window's upper end, is therefore no sign that it's stable. In the other limit, if its carbon can also become graphite with no barrier, which may be too easy, the precursor alone still stops up to 650 °C in rev-vdW-DF2. Other residues, or fragments that don't reach bare C, can still shut the face, so that is no sign of stability either. Near or below the simulated amounts of O*, DFT's layers rebuild the face or react, so their saturation is unsure, and a real face may go on reacting.", "rev-vdW-DF2": 0.0, "r²SCAN+rVV10": 0.0, "optB88-vdW": 0.0, "RPBE": 0.0}, {"member": "SiHCl3 and then H2", "note": "Any metal from the precursor by itself grows at this compound face's rates, though it would soon cover the face, so such growth may be false. The precursor's carbon has no sink in the model's main runs, so any that stays shuts the face, and limits the growth by assumption. A lack of deposition by the precursor alone, or a window's upper end, is therefore no sign that it's stable. In the other limit, if its carbon can also become graphite with no barrier, which may be too easy, the precursor alone still stops up to 650 °C in rev-vdW-DF2. Other residues, or fragments that don't reach bare C, can still shut the face, so that is no sign of stability either. At 350 and 400 °C in r²SCAN+rVV10 the cycles don't settle, but swing, and their mean is given. Such swings need the model's uniform layer, and may not be real. Near or below the simulated amounts of O*, DFT's layers rebuild the face or react, so their saturation is unsure, and a real face may go on reacting.", "rev-vdW-DF2": 0.0, "r²SCAN+rVV10": 0.0, "optB88-vdW": 0.0, "RPBE": 0.0}], "agreement": {"margin": 25.0, "all methods but RPBE": {"on_each_member's_sign": {"agree": 0, "disagree": 0, "too_close_to_tell": 12}, "on_each_pair's_order": {"agree": 0, "disagree": 0, "too_close_to_tell": 66}}, "all methods": {"on_each_member's_sign": {"agree": 0, "disagree": 0, "too_close_to_tell": 12}, "on_each_pair's_order": {"agree": 0, "disagree": 0, "too_close_to_tell": 66}}, "r²SCAN+rVV10 against rev-vdW-DF2": {"on_each_member's_sign": {"agree": 0, "disagree": 0, "too_close_to_tell": 12}, "on_each_pair's_order": {"agree": 0, "disagree": 0, "too_close_to_tell": 66}, "mean_difference": 0.0, "mean_absolute_difference_as_percent_of_the_mean_size": null, "mean_absolute_difference_in_changes_between_members_as_percent_of_their_mean_size": null}, "optB88-vdW against rev-vdW-DF2": {"on_each_member's_sign": {"agree": 0, "disagree": 0, "too_close_to_tell": 12}, "on_each_pair's_order": {"agree": 0, "disagree": 0, "too_close_to_tell": 66}, "mean_difference": 0.0, "mean_absolute_difference_as_percent_of_the_mean_size": null, "mean_absolute_difference_in_changes_between_members_as_percent_of_their_mean_size": null}, "RPBE against rev-vdW-DF2": {"on_each_member's_sign": {"agree": 0, "disagree": 0, "too_close_to_tell": 12}, "on_each_pair's_order": {"agree": 0, "disagree": 0, "too_close_to_tell": 66}, "mean_difference": 0.0, "mean_absolute_difference_as_percent_of_the_mean_size": null, "mean_absolute_difference_in_changes_between_members_as_percent_of_their_mean_size": null}}}]}